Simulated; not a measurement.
{"material": "P6₃/mmc Ti₂AlN(0001) on I4₁/amd TiO₂(101)", "family": "metals on semiconductors and insulators", "design": {"substrate": "TiO2 I4_1/amd", "film": "Ti2AlN", "fit": 1}, "method": "One abrupt interface between two stoichiometric slabs in vacuum, at 0 K, with the film strained to the substrate. Each crystal was relaxed beforehand in r²SCAN+rVV10 in VASP. The learned potential PET-MAD ranked its faces and endings, and with D3 chose the arrangement, and but for a ferromagnet set the film's thinning and inner displacements and each slab's far face, which DFT holds as they are. r²SCAN+rVV10 in our DFT code (PAW, 480 eV, dipole correction) relaxed up to 6 Å on each side of the interface, and the same atoms of each slab alone, for up to three pairs of endings. The values are those of the pair with the highest work of separation less what its two cuts cost in the potential. Band edges are those of the unstrained bulk crystals in HSE06, plus any spin–orbit shift from r²SCAN in VASP, lined up by the atoms' potentials in each slab's middle, and followed to the interface along any field there.", "check_against_measurements": {"summary": "The barriers were compared with published measurements on 249 pairs, whatever face was measured and with a pair's two barriers related by its measured gap, and were 0.45 eV off for electrons and 0.53 for holes (root mean square), with the largest misses on wide gaps. Their differences between two substrates under one metal beat predicting none, though for electrons only narrowly without the gaps of over 5 eV, but those between two metals on one substrate didn't: they were 0.44 eV off against 0.38, though 70% of those measured at 0.2 eV or more had the right sign. The works were compared with those of 62 pairs, mostly from liquid drops on ceramics or glass and then raised by 28% (the median by which the solid metals' calculated surface energies exceed their liquids' measured surface tensions), and were 0.76 J/m² too high on average, most of all on nitrides, SiC and diamond, and their differences were worse than predicting none (1.04 against 0.54 J/m²). The dipole is unchecked. Where two metals' barriers were calculated to differ by 0.65 eV or more, the measured difference was typically a third of that, so a ranking of metals is the calculation's, and may not hold in real contacts. The 25 electron barriers that were calculated at 0.6 eV or less, with 1.5 eV or more for holes, were 0.5 eV too low on average. About a fifth of the library was added after this comparison: most of its magnets, ordered alloys and semimetals, every crystal of over 24 atoms, and those with Pr, Nd or a noble gas. Eleven electron barriers with those metals, seven of them Cr's, were then 0.77 eV off, or 0.43 without Cr on BN, which was 2.2 eV too low. Three more were stopped unfinished.", "properties": {"electron barrier": {"bar": "missed, with an error in a change of substrate of 0.63 eV, against a bar of 0.40 and 1.31 for predicting no change", "least_change_taken_as_resolved": "0.65 eV"}, "hole barrier": {"bar": "missed, with an error in a change of substrate of 0.80 eV, against a bar of 0.40 and 1.71 for predicting no change", "least_change_taken_as_resolved": "0.8 eV"}}, "failed": {"a barrier's change between two metals on one substrate": "an error of 0.44 eV, against a bar of 0.40 and 0.38 for predicting no change", "work of separation": "an error in a change of 1.04 J/m², against a bar of 0.45 and 0.54 for predicting no change"}}, "known_limit": "Against measurements of liquid metals on crystals with a gap, this method's works of separation did worse than predicting no change. They are those of ideal, clean faces, and can be many times the measured ones, above all on diamond, SiC and nitrides. Our DFT code often warns that a k-mesh, which is shifted off Γ, lacks the crystal's symmetry. For 107 bulk crystals with that warning, the HSE06 gaps were within 0.1 eV of VASP's. Its effect on the slabs is untested.", "warnings": ["Nothing tests whether the two crystals would react, or whether this interface could be grown. Other faces, endings or oxygen contents can give very different values."], "caution": "Some of these results are doubtful; see the notes after them.", "substrate": {"formula": "TiO2", "space_group": "I4_1/amd", "lattice_lengths_A": [3.785, 3.785, 9.516], "face": "(101)", "cells_in_the_ending": 1, "outer_planes_before_relaxing": "O, TiO at 0.8 Å, TiO at 1.5 Å, O at 2.3 Å", "hse06_gap_eV": 3.59, "spin_orbit_coupling_included": false, "bare_ionisation_energy_eV": 8.53, "bare_electron_affinity_eV": 4.94}, "film": {"formula": "Ti2AlN", "space_group": "P6_3/mmc", "lattice_lengths_A": [2.975, 2.975, 13.605], "face": "(0001)", "cells_in_the_ending": 1, "outer_planes_before_relaxing": "Ti, N at 1.2 Å, Ti at 2.3 Å", "bare_work_function_eV": 4.92}, "fit": "8 cells of Ti₂AlN(0001) on 3 of TiO₂(101), with [1-540] along [1-3-1], in 58.2 Å² and 172 atoms; the film is strained by −0.6% and −4.6% in the plane and +1.6% along its normal", "values": {"electron_barrier_eV": 0.07, "hole_barrier_eV": 3.52, "work_of_separation_J_per_m2": 3.15, "shortest_distance_across_A": 2.05, "interface_dipole_eV": -0.1}, "standard_errors": {"electron_barrier_eV": 0.2, "hole_barrier_eV": 0.2}, "definitions": {"electron_barrier_eV": "The substrate's conduction edge less the Fermi level.", "hole_barrier_eV": "The Fermi level less the substrate's valence edge.", "work_of_separation_J_per_m2": "The energy to part the interface into two relaxed slabs, with the film still strained.", "shortest_distance_across_A": "The shortest distance between an atom of the substrate and one of the film.", "interface_dipole_eV": "How far joining raises the film's levels against the substrate's, from where a common vacuum level puts them.", "standard_errors": "Rough allowances for tied endings, a field in a slab or charge in r²SCAN's bands. They aren't statistical, and leave out the method's own error."}, "search": ["the learned potential PET-MAD, with D3's dispersion, relaxed 32 placings of 2 pairs of endings, and has a work of separation of 3.71 J/m² for this one", "TiO₂ ends, before relaxing and in one cell of its face, in O, TiO at 0.8 Å, TiO at 1.5 Å, O at 2.3 Å", "Ti₂AlN ends, before relaxing and in one cell of its face, in Ti, N at 1.2 Å, Ti at 2.3 Å"], "other_endings": [], "bonding": "shortest distance across 2.05 Å (Ti–O, the film's atom first); contacts within 1.17 times their covalent radii and 0.7 Å of both atoms' shortest: Ti–O 29.2 per nm² at 2.05–2.28 Å, Ti–Ti 5.2 per nm² at 2.57–2.83 Å", "structure": {"cell_A": [[-5.678, -5.121, 0.0], [5.678, -5.121, 0.0], [0.0, 0.0, 46.08]], "symbols": "O Ti O O Ti O O Ti O O Ti O O Ti O O Ti O O Ti O O Ti O O Ti O O Ti O O Ti O O Ti O O Ti O O Ti O O Ti O O Ti O O Ti O O Ti O O Ti O O Ti O O Ti O O Ti O O Ti O O Ti O O Ti O O Ti O O Ti O O Ti O O Ti O O Ti O O Ti O O Ti O O Ti O O Ti O O Ti O O Ti O Al Ti N Ti Al Ti N Ti Al Ti N Ti Al Ti N Ti Al Ti N Ti Al Ti N Ti Al Ti N Ti Al Ti N Ti Al Ti N Ti Al Ti N Ti Al Ti N Ti Al Ti N Ti Al Ti N Ti Al Ti N Ti Al Ti N Ti Al Ti N Ti", "substrate_atoms": 108, "positions_from_the_learned_potential_A": [[-1.9, -4.17, 6.66], [-1.9, -2.56, 7.51], [-0.0, -2.06, 7.29], [3.78, -5.73, 8.06], [-0.01, -0.23, 8.08], [-1.89, -3.5, 9.02], [-0.0, -0.62, 10.12], [-1.89, -3.98, 10.92], [0.0, -3.58, 11.04], [-1.89, -2.1, 11.6], [-0.0, -1.74, 11.74], [-1.89, -5.01, 12.48], [-0.0, -2.07, 13.65], [-0.0, -0.22, 14.38], [-0.0, -4.98, 14.53], [-1.89, -3.5, 15.11], [-0.0, -3.13, 15.26], [-0.0, -1.29, 15.99], [-0.0, -3.47, 17.16], [-0.0, -1.62, 17.9], [3.79, -6.38, 18.04], [-1.89, -4.9, 18.63], [-0.0, -4.53, 18.78], [-0.0, -2.69, 19.51], [-0.0, -4.87, 20.68], [-0.0, -3.02, 21.42], [-1.9, -2.69, 21.62], [0.0, -1.18, 22.07], [3.8, -5.93, 22.26], [-0.0, -4.17, 22.99], [3.93, -6.33, 24.2], [-0.0, -4.78, 24.77], [-1.76, -4.11, 25.0], [-0.0, -2.28, 26.55], [-1.9, -2.34, 25.68], [3.12, -5.7, 26.69], [1.89, -4.17, 6.66], [1.89, -2.56, 7.51], [-1.89, -7.18, 7.29], [-3.79, -5.73, 8.06], [-1.9, -5.35, 8.08], [1.89, -3.5, 9.02], [-1.89, -5.74, 10.12], [1.9, -3.98, 10.92], [3.79, -3.58, 11.04], [1.89, -2.1, 11.6], [-1.89, -6.86, 11.74], [1.89, -5.01, 12.48], [-1.89, -7.19, 13.65], [-1.89, -5.34, 14.38], [3.79, -4.98, 14.53], [1.89, -3.5, 15.11], [-1.89, -8.26, 15.26], [-1.89, -6.41, 15.99], [3.79, -3.47, 17.16], [-1.89, -6.74, 17.9], [-3.79, -6.38, 18.04], [1.89, -4.9, 18.63], [3.79, -4.53, 18.78], [-1.89, -7.81, 19.51], [3.79, -4.87, 20.68], [-1.89, -8.14, 21.42], [1.89, -2.69, 21.62], [-1.91, -6.31, 22.15], [-3.8, -5.92, 22.26], [3.87, -4.09, 23.12], [-3.93, -6.33, 24.2], [3.78, -4.53, 24.96], [1.76, -4.11, 25.0], [-1.96, -8.02, 26.2], [1.89, -2.34, 25.68], [-3.13, -5.69, 26.69], [-0.0, -9.29, 6.66], [-0.0, -7.68, 7.51], [1.89, -7.18, 7.29], [-0.0, -5.73, 8.06], [1.88, -5.35, 8.08], [-0.0, -8.62, 9.02], [1.89, -5.74, 10.12], [0.0, -9.1, 10.92], [-3.79, -3.58, 11.04], [-0.0, -7.22, 11.6], [1.89, -6.86, 11.74], [-0.0, -10.13, 12.48], [1.89, -7.19, 13.65], [1.89, -5.34, 14.38], [-3.79, -4.98, 14.53], [-0.0, -8.62, 15.11], [1.89, -8.26, 15.26], [1.89, -6.41, 15.99], [-3.79, -3.47, 17.16], [1.89, -6.74, 17.9], [-0.0, -6.38, 18.04], [-0.0, -10.02, 18.63], [-3.79, -4.53, 18.78], [1.89, -7.81, 19.51], [-3.79, -4.87, 20.68], [1.89, -8.14, 21.42], [0.0, -7.8, 21.51], [1.91, -6.31, 22.15], [0.0, -5.96, 22.15], [-3.87, -4.09, 23.12], [-0.01, -6.5, 24.1], [-3.78, -4.53, 24.96], [-0.0, -9.61, 25.87], [1.96, -8.02, 26.2], [-0.0, -7.64, 25.62], [-0.0, -5.69, 26.62], [-0.01, -5.75, 39.42], [1.41, -6.62, 37.17], [-0.01, -7.48, 35.98], [-0.01, -5.79, 34.79], [1.41, -6.65, 32.56], [-0.01, -5.79, 30.27], [-0.01, -7.47, 29.13], [1.45, -6.65, 27.84], [-1.42, -3.19, 39.42], [-0.01, -4.06, 37.17], [-1.43, -4.92, 35.98], [-1.43, -3.23, 34.79], [-0.01, -4.09, 32.56], [-1.44, -3.25, 30.34], [-1.43, -4.93, 29.07], [-0.0, -4.02, 27.91], [2.83, -5.75, 39.42], [-1.42, -1.5, 37.17], [2.83, -7.48, 35.98], [2.83, -5.79, 34.79], [-1.43, -1.53, 32.56], [2.82, -5.78, 30.32], [2.84, -7.47, 29.15], [-1.36, -1.52, 28.08], [1.41, -3.19, 39.42], [2.83, -4.06, 37.17], [1.41, -4.92, 35.98], [1.41, -3.23, 34.79], [2.83, -4.09, 32.56], [1.43, -3.25, 30.34], [1.42, -4.93, 29.07], [2.88, -4.05, 27.94], [-0.01, -0.63, 39.42], [1.41, -1.5, 37.17], [-0.01, -2.36, 35.98], [-0.01, -0.67, 34.79], [1.41, -1.53, 32.56], [-0.0, -0.66, 30.36], [-0.01, -2.41, 29.27], [1.35, -1.52, 28.07], [-1.42, -8.31, 39.42], [-0.01, -9.18, 37.17], [4.25, -4.92, 35.98], [-1.43, -8.35, 34.79], [-0.01, -9.21, 32.56], [-1.42, -8.32, 30.33], [4.26, -4.9, 29.18], [-0.01, -9.19, 27.99], [-2.84, -5.75, 39.42], [-1.42, -6.62, 37.17], [-2.85, -7.48, 35.98], [-2.84, -5.79, 34.79], [-1.43, -6.65, 32.56], [-2.83, -5.78, 30.32], [-2.85, -7.47, 29.15], [-1.45, -6.65, 27.84], [1.41, -8.31, 39.42], [-2.84, -4.06, 37.17], [-4.26, -4.92, 35.98], [1.41, -8.35, 34.79], [-2.84, -4.09, 32.56], [1.41, -8.32, 30.33], [-4.27, -4.9, 29.17], [-2.88, -4.05, 27.94]], "relaxed_positions_A": [[-1.9, -4.17, 6.66], [-1.9, -2.56, 7.51], [-0.0, -2.06, 7.29], [3.78, -5.73, 8.06], [-0.01, -0.23, 8.08], [-1.89, -3.5, 9.02], [-0.0, -0.62, 10.12], [-1.89, -3.98, 10.92], [0.0, -3.58, 11.04], [-1.89, -2.1, 11.6], [0.0, -1.74, 11.74], [-1.89, -5.01, 12.48], [0.0, -2.07, 13.65], [0.0, -0.22, 14.38], [0.0, -4.98, 14.53], [-1.89, -3.5, 15.11], [0.0, -3.13, 15.26], [0.0, -1.29, 15.99], [0.0, -3.47, 17.16], [0.0, -1.62, 17.9], [3.79, -6.38, 18.04], [-1.89, -4.9, 18.63], [0.0, -4.53, 18.78], [0.0, -2.69, 19.51], [0.0, -4.87, 20.68], [0.0, -3.02, 21.42], [-1.89, -2.68, 21.62], [0.0, -1.18, 22.13], [3.8, -5.93, 22.26], [-0.0, -4.18, 23.01], [3.87, -6.32, 24.21], [-0.0, -4.82, 24.77], [-1.75, -4.15, 25.06], [-0.0, -2.27, 26.52], [-1.87, -2.36, 25.68], [3.13, -5.7, 26.69], [1.89, -4.17, 6.66], [1.89, -2.56, 7.51], [-1.89, -7.18, 7.29], [-3.79, -5.73, 8.06], [-1.9, -5.35, 8.08], [1.89, -3.5, 9.02], [-1.89, -5.74, 10.12], [1.9, -3.98, 10.92], [3.79, -3.58, 11.04], [1.89, -2.1, 11.6], [-1.89, -6.86, 11.74], [1.89, -5.01, 12.48], [-1.89, -7.19, 13.65], [-1.89, -5.34, 14.38], [3.79, -4.98, 14.53], [1.89, -3.5, 15.11], [-1.89, -8.26, 15.26], [-1.89, -6.41, 15.99], [3.79, -3.47, 17.16], [-1.89, -6.74, 17.9], [-3.79, -6.38, 18.04], [1.89, -4.9, 18.63], [3.79, -4.53, 18.78], [-1.89, -7.81, 19.51], [3.79, -4.87, 20.68], [-1.89, -8.14, 21.42], [1.89, -2.68, 21.62], [-1.9, -6.3, 22.16], [-3.8, -5.93, 22.26], [3.87, -4.07, 23.13], [-3.87, -6.32, 24.21], [3.75, -4.53, 24.96], [1.75, -4.15, 25.06], [-1.97, -8.03, 26.2], [1.87, -2.36, 25.68], [-3.13, -5.7, 26.69], [-0.0, -9.29, 6.66], [-0.0, -7.68, 7.51], [1.89, -7.18, 7.29], [-0.0, -5.73, 8.06], [1.88, -5.35, 8.08], [-0.0, -8.62, 9.02], [1.89, -5.74, 10.12], [0.0, -9.1, 10.92], [-3.79, -3.58, 11.04], [0.0, -7.22, 11.6], [1.89, -6.86, 11.74], [0.0, -10.13, 12.48], [1.89, -7.19, 13.65], [1.89, -5.34, 14.38], [-3.79, -4.98, 14.53], [0.0, -8.62, 15.11], [1.89, -8.26, 15.26], [1.89, -6.41, 15.99], [-3.79, -3.47, 17.16], [1.89, -6.74, 17.9], [0.0, -6.38, 18.04], [0.0, -10.02, 18.63], [-3.79, -4.53, 18.78], [1.89, -7.81, 19.51], [-3.79, -4.87, 20.68], [1.89, -8.14, 21.42], [-0.0, -7.81, 21.52], [1.9, -6.3, 22.16], [-0.0, -5.97, 22.15], [-3.87, -4.07, 23.13], [-0.0, -6.54, 24.1], [-3.75, -4.53, 24.96], [-0.0, -9.64, 25.83], [1.96, -8.03, 26.2], [-0.0, -7.68, 25.62], [-0.0, -5.72, 26.62], [-0.0, -5.77, 39.46], [1.42, -6.64, 37.21], [-0.0, -7.5, 36.02], [-0.0, -5.8, 34.83], [1.42, -6.67, 32.6], [-0.0, -5.78, 30.31], [-0.0, -7.48, 29.15], [1.43, -6.67, 27.85], [-1.42, -3.21, 39.46], [-0.0, -4.08, 37.21], [-1.42, -4.94, 36.02], [-1.42, -3.24, 34.83], [-0.0, -4.11, 32.6], [-1.44, -3.26, 30.36], [-1.43, -4.94, 29.07], [-0.0, -4.02, 27.9], [2.84, -5.77, 39.46], [-1.42, -1.52, 37.21], [2.84, -7.5, 36.02], [2.84, -5.8, 34.83], [-1.42, -1.55, 32.6], [2.82, -5.78, 30.33], [2.84, -7.48, 29.15], [-1.36, -1.54, 28.06], [1.42, -3.21, 39.46], [2.84, -4.08, 37.21], [1.42, -4.94, 36.02], [1.42, -3.24, 34.83], [2.84, -4.11, 32.6], [1.43, -3.26, 30.36], [1.42, -4.94, 29.07], [2.88, -4.06, 27.94], [-0.0, -0.64, 39.46], [1.42, -1.52, 37.21], [-0.0, -2.38, 36.02], [-0.0, -0.68, 34.83], [1.42, -1.55, 32.6], [-0.0, -0.66, 30.37], [-0.0, -2.41, 29.27], [1.36, -1.54, 28.06], [-1.42, -8.33, 39.46], [-0.0, -9.2, 37.21], [4.26, -4.94, 36.02], [-1.42, -8.36, 34.83], [-0.0, -9.23, 32.6], [-1.42, -8.32, 30.35], [4.27, -4.9, 29.19], [-0.0, -9.17, 28.03], [-2.84, -5.77, 39.46], [-1.42, -6.64, 37.21], [-2.84, -7.5, 36.02], [-2.84, -5.8, 34.83], [-1.42, -6.67, 32.6], [-2.82, -5.78, 30.33], [-2.85, -7.48, 29.15], [-1.44, -6.67, 27.85], [1.42, -8.33, 39.46], [-2.84, -4.08, 37.21], [-4.26, -4.94, 36.02], [1.42, -8.36, 34.83], [-2.84, -4.11, 32.6], [1.41, -8.32, 30.35], [-4.27, -4.9, 29.19], [-2.89, -4.06, 27.94]], "largest_force_eV_per_A": 0.044}, "notes_on_the_results": {"warnings": ["The Fermi level has reached r²SCAN's own conduction band, whose carriers hold it back, so the barriers are less sure. The edges are read just behind the relaxed atoms."]}, "run_times": ["structure search with the learned potential PET-MAD and D3 (172 atoms): 351 s on 16 vCPUs (AMD EPYC).", "r²SCAN+rVV10 potentials and edges of a bulk crystal in our DFT code (6 atoms): 7 s on 16 vCPUs (Intel Xeon).", "HSE06 band edges of a bulk crystal in our DFT code (6 atoms): 8 s on 16 vCPUs (AMD EPYC).", "r²SCAN+rVV10 relaxation of a slab in our DFT code, 3 runs (64 to 172 atoms): 27 to 155 s each on 16 vCPUs (AMD EPYC, Intel Xeon).", "r²SCAN+rVV10 single point of a slab in our DFT code, 3 runs (64 to 172 atoms): 44 to 188 s each on 16 vCPUs (AMD EPYC, Intel Xeon)."]}